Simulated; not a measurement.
{"material": "amorphous Ge₁₈Se₆₅.₆S₁₆.₄", "family": "chalcogenide glasses", "design": {"Ge": 18, "As": 0, "Sb": 0, "Si": 0, "Ga": 0, "chalcogens": {"Se": 80, "S": 20}}, "nominal_atomic_percent": {"Ge": 18, "Se": 65.6, "S": 16.4}, "method": "One small cell of this glass, which a learned potential quenched from the melt. r²SCAN-D3 in the DFT code relaxed the atoms without spin, in a cell whose volume the potential had set, and HSE06 was run on the result. A gap lies between a cell's highest filled and lowest empty levels at Γ. The gap without tail states leaves about four orbitals per hundred atoms out of each band. The formation energy is from the elements' crystals, with no correction. The quench is many orders of magnitude faster than any real melt's, and the glass has no hydrogen or pores, so a deposited film may be denser or lighter. This composition may crystallise or unmix when it is really melted. In tests r²SCAN-D3 lowered the potential's resting cells by 20 to 75 meV/atom, so the potential's structures are approximate.", "check_against_measurements": "None of these values has been checked against measurements.", "atoms_in_the_cell": {"Ge": 14, "S": 13, "Se": 52}, "shows_crystalline_order": false, "formation_energy_ev_per_atom": -0.082, "r2scan_gap_ev": 1.459, "r2scan_gap_without_tail_states_ev": 1.943, "hse06_gap_ev": 2.087, "hse06_gap_without_tail_states_ev": 2.592, "relaxation": {"converged": true, "steps": 22, "energy_change_ev": -2.836, "largest_force_left_ev_per_angstrom": 0.038}, "structure_from_the_learned_potential": {"cubic_cell_side_angstrom": 13.603, "positions_angstrom": {"Ge": [[2.543, 4.148, 10.279], [12.714, 8.526, 1.088], [3.936, 6.99, 8.707], [12.155, 11.883, 6.671], [9.079, 5.285, 12.094], [12.082, 9.079, 8.598], [7.815, 1.721, 11.273], [3.651, 2.844, 3.323], [1.331, 0.923, 11.796], [6.87, 3.811, 3.548], [4.083, 10.104, 2.928], [11.242, 5.495, 1.357], [0.536, 6.855, 9.839], [11.262, 2.345, 11.576]], "S": [[12.359, 6.709, 13.48], [0.542, 0.728, 0.297], [0.947, 9.486, 0.223], [6.965, 0.859, 7.942], [3.311, 11.428, 1.291], [8.712, 1.471, 5.126], [3.085, 8.091, 2.753], [4.998, 7.129, 5.269], [12.397, 8.071, 10.542], [4.722, 2.783, 1.345], [1.003, 5.317, 11.385], [5.889, 4.445, 1.614], [4.443, 5.296, 10.075]], "Se": [[11.141, 4.657, 11.091], [5.538, 13.18, 6.776], [3.59, 11.005, 5.087], [2.49, 7.932, 0.624], [10.928, 1.138, 4.959], [8.856, 7.46, 11.076], [5.453, 9.875, 10.293], [7.212, 4.014, 11.331], [2.516, 0.789, 3.573], [3.381, 6.219, 6.5], [3.318, 1.753, 7.6], [5.694, 13.141, 12.957], [13.354, 5.777, 7.877], [5.225, 3.075, 5.062], [5.614, 8.713, 12.33], [6.193, 0.503, 9.992], [0.031, 11.965, 4.795], [1.877, 13.528, 7.975], [13.348, 12.285, 0.03], [8.327, 1.996, 3.019], [13.168, 1.538, 10.361], [11.718, 11.898, 1.691], [13.259, 11.136, 8.62], [10.261, 10.538, 6.098], [1.406, 10.11, 5.264], [10.627, 1.972, 0.239], [7.675, 0.753, 13.437], [3.218, 2.343, 11.686], [1.887, 12.216, 11.396], [1.788, 3.5, 8.118], [11.298, 6.472, 3.534], [9.786, 9.566, 8.198], [6.439, 9.781, 2.746], [8.938, 5.423, 0.861], [4.573, 13.21, 1.457], [12.269, 3.345, 1.303], [0.426, 1.617, 4.388], [7.913, 8.704, 12.829], [7.075, 11.813, 3.73], [0.787, 3.897, 4.871], [13.1, 8.001, 3.359], [11.435, 0.494, 7.17], [5.97, 8.266, 8.631], [6.86, 6.355, 6.163], [2.254, 8.452, 9.511], [12.806, 7.781, 6.73], [8.165, 5.66, 4.263], [6.949, 11.431, 6.042], [9.785, 1.195, 10.133], [10.773, 9.9, 0.875], [3.226, 12.314, 9.469], [2.163, 4.67, 3.137]]}}, "structure_relaxed_by_dft": {"cubic_cell_side_angstrom": 13.603, "positions_angstrom": {"Ge": [[2.402, 4.47, 10.51], [12.77, 8.513, 1.096], [3.896, 7.225, 9.03], [12.301, 12.081, 6.443], [8.846, 4.652, 11.984], [11.883, 9.373, 8.524], [7.857, 0.871, 11.47], [3.787, 2.943, 3.792], [1.387, 0.995, 11.702], [7.013, 4.04, 3.527], [4.102, 10.2, 2.941], [11.144, 5.453, 1.192], [0.25, 7.058, 9.867], [11.31, 2.021, 11.482]], "S": [[11.863, 6.97, 13.338], [0.738, 0.263, 0.131], [0.97, 9.457, 0.159], [6.741, 0.756, 8.098], [3.001, 11.613, 1.574], [8.701, 1.073, 4.549], [3.154, 8.162, 2.622], [5.559, 7.672, 6.072], [12.207, 8.457, 10.522], [4.564, 2.9, 1.682], [0.69, 5.568, 11.462], [5.621, 4.656, 1.855], [4.272, 5.697, 10.634]], "Se": [[10.89, 4.267, 10.9], [5.632, 13.042, 6.773], [3.646, 10.663, 5.262], [2.59, 7.981, 0.501], [10.985, 1.24, 4.541], [8.257, 6.613, 10.749], [5.095, 9.855, 11.206], [7.087, 3.122, 11.596], [2.627, 0.906, 4.207], [3.972, 6.305, 6.821], [3.497, 2.271, 7.851], [5.506, 12.583, 13.077], [12.891, 5.928, 8.017], [5.66, 3.169, 5.248], [5.93, 8.398, 12.849], [6.062, 0.023, 10.163], [0.119, 11.83, 4.529], [2.157, 0.301, 7.666], [12.875, 12.353, 12.983], [8.422, 2.248, 2.71], [13.28, 1.624, 10.201], [11.603, 12.174, 1.419], [13.173, 11.388, 8.512], [10.596, 10.492, 5.854], [1.406, 9.995, 5.278], [11.046, 1.854, 0.238], [7.778, 13.046, 13.4], [3.041, 2.677, 11.937], [2.202, 12.421, 11.232], [1.907, 3.947, 8.214], [11.248, 6.449, 3.365], [9.684, 10.106, 7.986], [6.453, 10.029, 2.637], [8.873, 5.01, 0.745], [4.347, 13.342, 1.445], [12.535, 3.487, 0.954], [0.603, 1.789, 3.336], [8.202, 8.303, 12.347], [7.346, 11.908, 3.737], [0.469, 3.626, 4.756], [13.388, 7.403, 3.098], [11.582, 0.743, 6.734], [5.616, 8.872, 9.137], [7.499, 6.637, 6.239], [1.971, 8.572, 9.368], [12.496, 7.884, 6.748], [8.051, 6.131, 4.02], [7.146, 11.366, 6.017], [9.92, 0.429, 10.43], [10.881, 10.008, 1.077], [3.194, 12.404, 9.059], [2.285, 4.821, 3.857]]}}, "run_times": ["a learned potential's quench at 0.5 K/ps in LAMMPS, 4 melts to a run, 4 runs (399 to 401 atoms): 5,614 to 5,779 s each on 4 vCPUs (AMD EPYC).", "a learned potential's quench of 6 small cells in LAMMPS (79 atoms): 238 s on 4 vCPUs (AMD EPYC).", "r²SCAN-D3 relaxation, 6 runs (78 to 81 atoms): 350 to 1,042 s each on 16 vCPUs (AMD EPYC, Intel Xeon).", "r²SCAN-D3 single point, 6 runs (78 to 81 atoms): 10 to 23 s each on 16 vCPUs (AMD EPYC, Intel Xeon).", "HSE06 single point, 6 runs (78 to 81 atoms): 39 to 70 s each on 16 vCPUs (AMD EPYC, Intel Xeon)."]}